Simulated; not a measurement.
{"property": "how strain changes a point defect's energies", "host": "wurtzite AlN", "formula": "AlN", "defect": "S on a site of N paired with S on a site of N", "symbol": "S_N–S_N", "method": "Plane-wave PAW DFT, in a supercell of 300 sites with one k-point at Γ, Gaussian smearing of 0.01 eV and no symmetry, at 0 K and without vibrations, dispersion or spin–orbit coupling. Each charge starts from its own lowest site, structure and spin, which a search of many sites, rebonded shapes and random moves had found in r²SCAN and HSE06, without strain and with an older build. HSE06 relaxed the atoms to 0.005 eV/Å without strain, and to 0.01 at each strain of the series. DD-r²SCAN and r²SCAN each moved the atoms again, without strain. Each method has its own lattice and elastic constants, and its cutoff's middle is 510 eV in HSE06, 570 eV in DD-r²SCAN and 570 eV in r²SCAN. DD-r²SCAN is a dielectric-dependent global hybrid on r²SCAN, whose 23.6% of exact exchange is the inverse of r²SCAN's optical permittivity. G₀W₀ gives only the slope of the host's gap, on r²SCAN's orbitals and lattice and among 6×6×2 k-points, and warned that its gap or screening isn't converged. Each relaxed cell was searched for lower electronic states, with an open shell's net spin held. A strained one starts from the unstrained structure and magnetic order, so another form may come lower under strain. Dipoles come from the stress less the perfect supercell's, averaged over the defect's own symmetry. Charged formation energies have Kumagai and Oba's correction, with r²SCAN's static permittivity and its slope in the strain. Their dipoles take the band edge's own slope, in place of the program's estimated offset.", "known_error": "Against measurements, and as a share of their mean size, HSE06 missed the volumes of 12 dopants in Si, Ge, GaAs and diamond by 20% on average, the pressure shifts of 16 levels in Si, Ge, GaAs and InP by 19%, and the traceless dipoles of 6 defects in Si and diamond by 26%, with every clear sign right. Most of those levels' shifts are largely the band's own. No other host was checked, and so no oxide or nitride.", "definitions": "Strain and stress are positive in tension. The conventional cell's a lies along x and its b in the plane of x and y, and tensors are listed as xx, yy, zz, yz, xz and xy. The elastic dipole is minus the formation energy's slope in the strain, with the atoms' chemical potentials fixed. The relaxation volume is that energy's slope in the pressure, where 1 Å³ is 6.24 meV/GPa. It's the crystal's change of volume at a fixed number of sites. An atom's listed neighbours are only its nearest, and may leave out bonds that are over about a tenth longer. A charged defect's values depend on where its electrons go, and have the Fermi level tied to the valence band's top unless they name the conduction band. Where a strain splits either edge, dipoles and slopes take its mean, while the series takes the highest valence state and the lowest conduction one. Under biaxial strain the crystal is a film on the named plane with a free face, and under uniaxial stress a bar along the named direction with free sides, both by linear elasticity. Slopes are for the printed orientation under each equivalent plane or direction. The series takes at each sign the one that lowers the energy most, as if the defect could turn. Each charge is oriented and turned by itself, so the difference of two charges' printed slopes needn't be a level's. The values hold only for the printed form and its copies under the host's symmetry. Any form on an unlike site or along an unlike bond (basal instead of along c, or the reverse) wasn't strained, though it can lie close in energy and have slopes of the other sign.", "notes": ["At the charge +1: In the search this pair lay above its separated parts at every Fermi level, so it isn't bound, and would last only while they can't move.", "By the search it can also take the charge +2, at which it wasn't strained."], "host_crystal": {"space_group": "P6_3mc", "a_b_c_Å": {"HSE06": [3.105, 3.105, 4.968], "DD-r²SCAN": [3.094, 3.094, 4.951], "r²SCAN": [3.107, 3.107, 4.979]}, "volume_per_atom_Å3": {"HSE06": 10.37, "DD-r²SCAN": 10.26, "r²SCAN": 10.41}, "bulk_modulus_GPa": {"HSE06": 212, "DD-r²SCAN": 220, "r²SCAN": 210}, "elastic_constants_in_HSE06_GPa": {"C11": 406, "C12": 140, "C13": 110, "C33": 381, "C44": 123, "C66": 133}, "band_gap_eV": {"HSE06": 5.62, "DD-r²SCAN": 6.79, "r²SCAN": 4.91}, "gap_under_pressure_meV_per_GPa": {"HSE06": 43.7, "DD-r²SCAN": 43.8, "r²SCAN": 42.1, "G₀W₀": 47.5}, "dipole_to_add_per_unit_charge_for_the_conduction_band_in_HSE06_eV": [12.2, 12.2, 4.4, 0.0, 0.0, 0.0]}, "states": [{"charge": 1, "net_spin_μB": 1, "structure_in_HSE06": {"point_group_within_0.04_Å": "m", "in_words": "One S has 4 Al at 2.21 to 2.29 Å, and lies on a site of N, which in the perfect crystal has 4 neighbours at a mean 1.89 Å. One S has 4 Al at 2.19 to 2.21 Å, and lies on a site of N, which in the perfect crystal has 4 neighbours at a mean 1.89 Å. The host's other largest moves are Al by 0.56 Å, Al by 0.39 Å, Al by 0.35 Å and Al by 0.32 Å. The largest moments, in μB, are 0.22 on Al.", "nearest_atoms_Å": ["S 0.73 -0.42 -1.29", "S -0.73 0.42 1.29", "Al 1.08 -0.62 1.95", "Al -0.76 2.53 1.94", "Al -1.22 0.70 -0.85", "Al -2.57 -0.60 1.94", "Al 0.79 -2.52 -0.57", "Al 2.58 0.57 -0.57", "Al 0.79 -0.46 -3.53"]}, "Bader_charges_and_volumes_in_HSE06": "S -1.70 e and 22.9 Å³; S -1.78 e and 22.5 Å³; the perfect host's Al +2.48 e and 3.7 Å³; the perfect host's N -2.48 e and 17.0 Å³", "elastic_dipole_eV": {"HSE06": [31.2, 31.1, 41.9, -0.9, 1.5, -0.1], "DD-r²SCAN": [32.4, 32.1, 43.4, -0.9, 1.5, -0.2], "r²SCAN": [31.3, 31.2, 42.3, -0.9, 1.5, -0.1]}, "relaxation_volume_Å3": {"HSE06": 26.6, "DD-r²SCAN": 26.5, "r²SCAN": 27.1}, "relaxation_volume_with_the_Fermi_level_at_the_conduction_band_Å3": {"HSE06": 33.6, "DD-r²SCAN": 33.5, "r²SCAN": 33.8}, "slopes_of_the_formation_energy": {"meV_per_%_of_biaxial_strain": {"(0 0 1)": {"HSE06": -381, "DD-r²SCAN": -400, "r²SCAN": -391}}, "meV_per_%_of_strain_under_uniaxial_stress": {"[1 0 0], [0 1 0]": {"HSE06": -136, "DD-r²SCAN": -144, "r²SCAN": -140}, "[1 1 0]": {"HSE06": -133, "DD-r²SCAN": -139, "r²SCAN": -138}}}}, {"charge": 0, "net_spin_μB": 0, "structure_in_HSE06": {"point_group_within_0.1_Å": "1", "in_words": "One S has 3 Al at 2.20 to 2.25 Å and 1 Al at 2.42 Å, and lies on a site of N, which in the perfect crystal has 4 neighbours at a mean 1.89 Å. One S has 4 Al at 2.14 to 2.25 Å, and lies 0.32 Å from a site of N, which in the perfect crystal has 4 neighbours at a mean 1.89 Å. The host's other largest moves are Al by 0.68 Å, Al by 0.53 Å, Al by 0.36 Å and Al by 0.33 Å.", "nearest_atoms_Å": ["S 1.51 -0.14 -0.13", "S -1.51 0.14 0.13", "Al 1.49 -2.07 0.81", "Al 1.50 0.04 -2.32", "Al -3.38 1.08 0.79", "Al -1.61 -1.97 0.79", "Al 0.36 1.40 0.99", "Al 3.00 1.22 0.85", "Al -1.61 0.07 -2.12"]}, "Bader_charges_and_volumes_in_HSE06": "S -1.70 e and 23.1 Å³; S -1.78 e and 22.2 Å³", "elastic_dipole_eV": {"HSE06": [32.4, 37.3, 41.4, 1.2, 1.0, 2.0], "DD-r²SCAN": [33.6, 38.6, 42.8, 1.3, 1.0, 2.1], "r²SCAN": [32.5, 37.3, 41.7, 1.1, 1.0, 1.9]}, "relaxation_volume_Å3": {"HSE06": 28.2, "DD-r²SCAN": 28.1, "r²SCAN": 28.7}, "slopes_of_the_formation_energy": {"meV_per_%_of_biaxial_strain": {"(0 0 1)": {"HSE06": -458, "DD-r²SCAN": -481, "r²SCAN": -468}}, "meV_per_%_of_strain_under_uniaxial_stress": {"[1 0 0]": {"HSE06": -131, "DD-r²SCAN": -139, "r²SCAN": -136}, "[1 1 0]": {"HSE06": -200, "DD-r²SCAN": -210, "r²SCAN": -204}, "[0 1 0]": {"HSE06": -156, "DD-r²SCAN": -164, "r²SCAN": -161}}}}, {"charge": -1, "net_spin_μB": 1, "structure_in_HSE06": {"point_group_within_0.04_Å": "m", "in_words": "One S has 4 Al at 2.21 to 2.37 Å, and lies on a site of N, which in the perfect crystal has 4 neighbours at a mean 1.89 Å. One S has 4 Al at 2.21 to 2.25 Å, and lies 0.20 Å from a site of N, which in the perfect crystal has 4 neighbours at a mean 1.89 Å. The host's other largest moves are Al by 0.63 Å, Al by 0.56 Å and Al by 0.36 Å. The largest moments, in μB, are 0.23 on Al.", "nearest_atoms_Å": ["S 0.66 0.38 1.31", "S -0.66 -0.38 -1.31", "Al 2.58 -0.55 1.89", "Al 0.82 2.51 1.89", "Al -0.73 -2.48 -0.62", "Al -2.52 0.61 -0.62", "Al -0.74 -0.43 -3.54", "Al 1.34 0.78 -0.78", "Al -1.21 -0.69 1.98"]}, "Bader_charges_and_volumes_in_HSE06": "S -1.70 e and 23.0 Å³; S -1.77 e and 22.6 Å³", "elastic_dipole_eV": {"HSE06": [44.4, 41.9, 39.9, -0.4, -0.7, 2.2], "DD-r²SCAN": [45.8, 43.0, 41.5, -0.4, -0.6, 2.4], "r²SCAN": [44.1, 41.7, 40.3, -0.4, -0.7, 2.1]}, "relaxation_volume_Å3": {"HSE06": 31.7, "DD-r²SCAN": 31.5, "r²SCAN": 32.1}, "relaxation_volume_with_the_Fermi_level_at_the_conduction_band_Å3": {"HSE06": 24.7, "DD-r²SCAN": 24.5, "r²SCAN": 25.3}, "slopes_of_the_formation_energy": {"meV_per_%_of_biaxial_strain": {"(0 0 1)": {"HSE06": -633, "DD-r²SCAN": -654, "r²SCAN": -636}}, "meV_per_%_of_strain_under_uniaxial_stress": {"[1 0 0], [1 1 0]": {"HSE06": -241, "DD-r²SCAN": -250, "r²SCAN": -242}, "[0 1 0]": {"HSE06": -192, "DD-r²SCAN": -197, "r²SCAN": -196}}}}], "levels": [{"transition": "(+1/0)", "notes": ["These charges' lowest forms are different centres, on unlike sites, along unlike axes or with their parts exchanged. So this level and its shifts hold only if the defect can move from one to the other."], "above_the_valence_band_eV": {"HSE06": 5.03, "DD-r²SCAN": 5.76, "r²SCAN": 4.55}, "growth_of_its_distance_from_the_valence_band_meV_per_GPa": {"HSE06": 10, "DD-r²SCAN": 10, "r²SCAN": 10}, "growth_of_its_distance_from_the_conduction_band_meV_per_GPa": {"HSE06": 34, "DD-r²SCAN": 34, "r²SCAN": 32}}, {"transition": "(0/-1)", "notes": ["These charges' lowest forms are different centres, on unlike sites, along unlike axes or with their parts exchanged. So this level and its shifts hold only if the defect can move from one to the other."], "above_the_valence_band_eV": {"HSE06": 5.48, "DD-r²SCAN": 6.03, "r²SCAN": 4.82}, "growth_of_its_distance_from_the_valence_band_meV_per_GPa": {"HSE06": 22, "DD-r²SCAN": 21, "r²SCAN": 21}, "growth_of_its_distance_from_the_conduction_band_meV_per_GPa": {"HSE06": 22, "DD-r²SCAN": 23, "r²SCAN": 21}}], "agreement_of_the_methods": "Each of the defect's volumes and slopes has 3 methods. Of the 19 that aren't close to zero, they agree on every sign, and their range is a median 4% of the largest size. They agree on the order of the charges' volumes.", "series_in_HSE06": {"hydrostatic_pressure": {"volume_change_%": [-1.5, 0.0, 1.5], "pressure_GPa": [3.27, 0.0, -3.08], "band_gap_eV": [5.761, 5.623, 5.485], "charge_+1": {"change_in_formation_energy_meV": [534, 0, -521], "the_same_at_the_conduction_band_meV": [672, 0, -659], "mean_distance_from_S_to_its_4_nearest_Al_Å": [2.213, 2.223, 2.233]}, "charge_0": {"change_in_formation_energy_meV": [564, 0, -555], "mean_distance_from_S_to_its_4_nearest_Al_Å": [2.226, 2.237, 2.247]}, "charge_-1": {"change_in_formation_energy_meV": [634, 0, -624], "mean_distance_from_S_to_its_4_nearest_Al_Å": [2.232, 2.243, 2.254]}, "(+1/0)_between_different_centres_above_the_valence_band_eV": [5.056, 5.026, 4.992], "(0/-1)_between_different_centres_above_the_valence_band_eV": [5.554, 5.484, 5.415]}, "biaxial_strain_on_(0 0 1)": {"strain_%": [-2.0, -1.0, 0.0, 1.0, 2.0], "stress_GPa": [-10.51, -5.05, 0.0, 4.65, 8.92], "volume_change_per_unit_strain": 1.42, "band_gap_eV": [6.014, 5.84, 5.623, 5.405, 5.189], "rise_of_the_valence_top_beyond_its_mean_slope_meV": [28, -2, 0, -4, -15], "charge_+1": {"change_in_formation_energy_meV": [782, 376, 0, -385, -778], "the_same_at_the_conduction_band_meV": [1174, 594, 0, -602, -1211], "mean_distance_from_S_to_its_4_nearest_Al_Å": [2.198, 2.21, 2.223, 2.236, 2.249]}, "charge_0": {"change_in_formation_energy_meV": [878, 449, 0, -468, -953], "mean_distance_from_S_to_its_4_nearest_Al_Å": [2.216, 2.226, 2.237, 2.248, 2.26]}, "charge_-1": {"change_in_formation_energy_meV": [1204, 628, 0, -639, -1288], "mean_distance_from_S_to_its_4_nearest_Al_Å": [2.215, 2.228, 2.243, 2.258, 2.273]}, "(+1/0)_between_different_centres_above_the_valence_band_eV": [5.122, 5.099, 5.026, 4.943, 4.851], "(0/-1)_between_different_centres_above_the_valence_band_eV": [5.811, 5.663, 5.484, 5.313, 5.149]}, "uniaxial_stress_along_[1 0 0]_unless_another_is_named": {"strain_%": [-1.0, 0.0, 1.0], "stress_GPa": [-3.53, 0.0, 3.35], "volume_change_per_unit_strain": 0.51, "band_gap_eV": [5.698, 5.623, 5.544], "charge_+1": {"direction": ["[1 1 0]", null, "[1 0 0]"], "change_in_formation_energy_meV": [130, 0, -138], "the_same_at_the_conduction_band_meV": [206, 0, -217], "mean_distance_from_S_to_its_4_nearest_Al_Å": [2.219, 2.223, 2.228]}, "charge_0": {"direction": ["[1 0 0]", null, "[1 1 0]"], "change_in_formation_energy_meV": [128, 0, -205], "mean_distance_from_S_to_its_4_nearest_Al_Å": [2.234, 2.237, 2.242]}, "charge_-1": {"direction": ["[0 1 0]", null, "[1 0 0]"], "change_in_formation_energy_meV": [188, 0, -244], "mean_distance_from_S_to_its_4_nearest_Al_Å": [2.24, 2.243, 2.249]}, "(+1/0)_between_different_centres_above_the_valence_band_eV": [5.024, 5.026, 4.96], "(0/-1)_between_different_centres_above_the_valence_band_eV": [5.543, 5.484, 5.445]}}, "run_times": ["HSE06 relaxation and search for lower states of the perfect supercell, in the DFT code (300 atoms): 30 s on one H100.", "HSE06 relaxation and search for lower states, in the DFT code, 3 runs (300 atoms): 29 to 36 s each on one H100.", "HSE06 relaxations and searches for lower states under strain of the perfect supercell, in the DFT code, 5 runs (300 atoms): 50 to 97 s each on one H200.", "HSE06 relaxations and searches for lower states under strain, in the DFT code, 3 runs (300 atoms): 175 to 202 s each on one H100.", "DD-r²SCAN relaxation and search for lower states of the perfect supercell, in the DFT code (300 atoms): 43 s on one H200.", "DD-r²SCAN relaxation and search for lower states, in the DFT code, 3 runs (300 atoms): 47 to 60 s each on one H100.", "r²SCAN relaxation and search for lower states of the perfect supercell, in the DFT code (300 atoms): 66 s on 16 vCPUs (AMD EPYC).", "r²SCAN relaxation and search for lower states, in the DFT code, 3 runs (300 atoms): 157 to 375 s each on 16 vCPUs (AMD EPYC 9755, Intel Xeon 6975P-C)."]}